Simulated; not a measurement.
{"formula": "Y3Au4Ge4", "space_group": "Immm", "property": "plasma frequency and Fermi velocity", "method": {"name": "r²SCAN", "program": "The DFT code and BoltzTraP2 26.3.1", "known_error": "In our tests on 28 metals, its plasma frequencies missed the measured ones by 13% in the median and were mostly too high, most of all in the magnets Fe and FeSn, at 1.7 and 2.6 times the measured."}, "notes": ["BoltzTraP2 interpolated the bands from 454 irreducible k-points. The sums over the Fermi surface are at 300 K, without spin–orbit coupling. The plasma frequency is Drude's, unscreened. All electrons are taken to have one mean free path λ, which isn't calculated. Correlations that make electrons heavier are left out."], "structure": {"cell": {"a": 4.334, "b": 7.02, "c": 14.515}, "sites": [["Y", "2a", 0, 0, 0], ["Y", "4j", 0.5, 0, 0.3725], ["Au", "8l", 0, 0.2993, 0.3339], ["Ge", "4h", 0, 0.183, 0.5], ["Ge", "4i", 0, 0, 0.2165]], "relaxed_in": "r²SCAN", "starting_structure": "a guess, made by putting other elements into another crystal's structure, and relaxing or resizing it with learned potentials"}, "values": {"plasma_frequency_eV": 2.74, "rms_fermi_velocity_1e5_m_per_s": 5.33, "resistivity_times_mean_free_path_1e-16_ohm_m2": 38.5, "lowest_plasma_frequency_eV": 1.75, "highest_plasma_frequency_eV": 3.82, "resistivity_times_mean_free_path_along_best_axis_1e-16_ohm_m2": 21.8, "resistivity_times_mean_free_path_along_worst_axis_1e-16_ohm_m2": 66.6}, "ground_state": {"method": "r²SCAN", "program": "dft", "energy_above_hull_meV_per_atom": 32, "magnetic_order": "none"}, "notes_on_the_results": {"notes": ["The plasma frequency is 3.82 eV along a, 2.21 along c and 1.75 along b, with a root mean square of 2.74. On their own k-mesh, these sums have 0.20 states per eV and atom at the Fermi level.", "The resistivity times λ is 21.8 × 10⁻¹⁶ Ω m² along a, 59.1 along c and 66.6 along b, with a harmonic mean of 38.5."]}, "run_times": {"this_property": ["r²SCAN single point with band energies, 5 runs (11 atoms, 192 k-points): from 12 s (bands at 77 k-points) to 25 s (bands at 320 k-points) on 16 vCPUs (AMD EPYC), summing to 95 s.", "BoltzTraP2, band interpolation and Boltzmann transport, 3 runs (11 atoms, 4 bands): from 4 s (77 irreducible k-points) to 4 s (454 irreducible k-points) on 4 vCPUs (AMD EPYC), summing to 12 s.", "Together these used 26 vCPU-minutes."]}}